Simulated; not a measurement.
{"series": "Al in place of Mo at the dislocations of Mo", "what_changes": "the dislocation", "about": "These values are gathered from the members' own records, and the series may have further members that aren't given here. A pair of members is compared in the methods that have both. The methods disagree on it if two put it in opposite orders, each by more than any stated margin, and it's otherwise too close to tell if one is within that margin. Signs are counted likewise. A percentage is null where the mean size is within the margin. Agreement between methods doesn't show that they're right.", "quantities": [{"quantity": "the binding energy at the best place found, in eV (positive for attraction)", "methods_and_checks": ["Plane-wave PAW DFT, on periodic arrays of dislocations 1 to 4 nm apart. PBEsol relaxed the structures, or RPBE those of Fe, Co and Ni, and the other methods are single points. This kind of calculation narrowly missed its check against measurements. r²SCAN gave 9 of 13 bindings within a factor of 1.5 (median error 18%), while H in Al, N in Fe, O in Ta and Ag in Al were 36 to 70% too weak. Differences between like cases had 13 of 16 signs right, but a median error of 53%, where 50% was allowed. That covers only the hosts Al, Fe, Ni, Cu, Ag, Ta and W."], "members": [{"member": "1/2⟨111⟩ edge dislocation", "PBEsol": 0.45, "r²SCAN": 0.51, "RPBE": 0.45}, {"member": "1/2⟨111⟩ screw dislocation", "PBEsol": 0.34, "r²SCAN": 0.38, "RPBE": 0.36}, {"member": "1/2⟨111⟩ 71° mixed dislocation", "PBEsol": 0.41, "r²SCAN": 0.46, "RPBE": 0.42}, {"member": "⟨100⟩ edge dislocation", "PBEsol": 0.8, "r²SCAN": 0.87, "RPBE": 0.79}], "agreement": {"margin": 0.03, "all methods": {"on_each_member's_sign": {"agree": 4, "disagree": 0}, "on_each_pair's_order": {"agree": 5, "disagree": 0, "too_close_to_tell": 1}}, "r²SCAN against PBEsol": {"on_each_member's_sign": {"agree": 4, "disagree": 0}, "on_each_pair's_order": {"agree": 6, "disagree": 0}, "mean_difference": 0.055, "mean_absolute_difference_as_percent_of_the_mean_size": 11.0, "mean_absolute_difference_in_changes_between_members_as_percent_of_their_mean_size": 7.0}, "RPBE against PBEsol": {"on_each_member's_sign": {"agree": 4, "disagree": 0}, "on_each_pair's_order": {"agree": 5, "disagree": 0, "too_close_to_tell": 1}, "mean_difference": 0.005, "mean_absolute_difference_as_percent_of_the_mean_size": 2.0, "mean_absolute_difference_in_changes_between_members_as_percent_of_their_mean_size": 7.0}}}]}